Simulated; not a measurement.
{"material": "I4/mmm Bi₂O₂Se(103) on F-43m CuBr(110)", "family": "junctions of semiconductors and insulators", "design": {"substrate": "CuBr", "film": "Bi2O2Se", "fit": 1}, "method": "One abrupt interface between two stoichiometric slabs in vacuum, at 0 K, with the film strained to the substrate. Indices are on the axes of each space group's standard setting. Each crystal was relaxed beforehand in r²SCAN+rVV10 in VASP. The learned potential PET-MAD ranked its faces and endings, and with D3 chose the arrangement, and but for magnetic metals and some other magnets set the film's thinning and inner displacements and each slab's far face, which DFT holds as they are. r²SCAN+rVV10 in our DFT code (PAW, 480 eV, dipole correction) relaxed up to 6 Å on each side of the interface, and the same atoms of each slab alone, for up to three pairs of endings. The values are those of the pair with the highest work of separation less the cost of its two cuts, which is the potential's less what the bare slabs gain in DFT. Band edges are those of the unstrained bulk crystals in HSE06, plus any spin–orbit shift, lined up by the atoms' potentials in each slab's middle, and followed to the interface along any field there. The spin–orbit shifts of Bi₂O₂Se are HSE06's own, on that build. They're how far the whole zone's edges move, against the mean potential, when the coupling is turned on. The spin–orbit shifts of CuBr are from r²SCAN in VASP.", "check_against_measurements": {"summary": "The valence offsets were compared with published measurements on 103 pairs, whatever face was measured, and the conduction offsets on 40, many of them derived from measured gaps. They were 0.91 and 0.93 eV off (root mean square). Half of the valence offsets were within 0.38 eV, but 19 missed by over 1 eV, and the worst by 3.9 eV. Sorted afterwards, those with a face that is said to be made neutral by a partly filled plane, or with a warning of a field, did no better than predicting no change, and those with a gap of over 6 eV were about 1.2 eV off. The work and the dipole are unchecked. About a fifth of the library was added after this comparison: most of its magnets, ordered alloys and semimetals, every crystal of over 24 atoms, and those with Pr, Nd or a noble gas.", "properties": {"valence offset": {"bar": "missed, with a mean error in a change of 0.92 eV, against a bar of 0.35 and 1.76 for predicting no change", "least_change_taken_as_resolved": "0.95 eV"}, "conduction offset": {"bar": "missed, with a mean error in a change of 0.70 eV, against a bar of 0.35 and 1.42 for predicting no change", "least_change_taken_as_resolved": "0.95 eV"}}}, "known_limit": "Our DFT code often warns that a k-mesh, which is shifted off Γ, lacks the crystal's symmetry. For 107 bulk crystals with that warning, the HSE06 gaps were within 0.1 eV of VASP's. Its effect on the slabs is untested.", "warnings": ["Nothing tests how far the two crystals would react in time, or whether this interface could be grown. Other faces, endings or oxygen contents can give very different values."], "caution": "Some of these results are doubtful; see the notes after them.", "substrate": {"formula": "CuBr", "space_group": "F-43m", "lattice_lengths_A": [5.624, 5.624, 5.624], "face": "(110)", "cells_in_the_ending": 1, "outer_planes_before_relaxing": "CuBr, CuBr at 2.0 Å", "on_the_relaxed_bare_face": "each element's outermost atom lies at a depth of 0.0 Å for Br and 1.3 Å for Cu", "hse06_gap_eV": 2.19, "r2scan_rvv10_gap_without_spin_orbit_coupling_eV": 0.88, "spin_orbit_coupling_included": true, "bare_ionisation_energy_eV": 5.89, "bare_electron_affinity_eV": 3.71}, "film": {"formula": "Bi2O2Se", "space_group": "I4/mmm", "lattice_lengths_A": [3.884, 3.884, 12.224], "face": "(103)", "cells_in_the_ending": 1, "outer_planes_before_relaxing": "O, BiSe at 0.6 Å, Bi at 0.9 Å, O at 1.4 Å", "on_the_relaxed_bare_face": "each element's outermost atom lies at a depth of 0.0 Å for O, 0.6 Å for Bi and 0.8 Å for Se", "note": "The lattice lengths are the unstrained crystal's, and the bare levels the strained film's.", "hse06_gap_eV": 0.86, "r2scan_rvv10_gap_without_spin_orbit_coupling_eV": 0.85, "spin_orbit_coupling_included": true, "bare_ionisation_energy_eV": 5.46, "bare_electron_affinity_eV": 4.6}, "fit": "2 cells of Bi₂O₂Se(103) on 3 of CuBr(110), with [010] along [1-10], in 67.1 Å² and 152 atoms; the film is strained by +2.4% and −0.1% in the plane and −0.7% along its normal", "values": {"valence_offset_eV": -0.56, "conduction_offset_eV": -1.89, "work_of_separation_J_per_m2": 0.54, "shortest_distance_across_A": 1.86, "interface_dipole_eV": -0.99, "alignment": "staggered (type II), with the lower conduction edge in Bi₂O₂Se and the higher valence edge in CuBr"}, "standard_errors": {"valence_offset_eV": 0.2, "conduction_offset_eV": 0.2, "interface_dipole_eV": 0.2}, "definitions": {"valence_offset_eV": "The film's valence edge less the substrate's.", "conduction_offset_eV": "The film's conduction edge less the substrate's.", "work_of_separation_J_per_m2": "The energy to part the interface into two relaxed slabs, with the film still strained.", "shortest_distance_across_A": "The shortest distance between an atom of the substrate and one of the film.", "interface_dipole_eV": "How far joining raises the film's levels against the substrate's, from where a common vacuum level puts them.", "standard_errors": "Rough allowances for tied endings, a field in a slab, charge in r²SCAN's bands or a semimetal's gap on the k-mesh. They aren't statistical, and leave out the method's own error."}, "search": ["the learned potential PET-MAD, with D3's dispersion, relaxed 32 placings, and has a work of separation of 0.55 J/m² for this one", "CuBr ends, before relaxing and in one cell of its face, in CuBr, CuBr at 2.0 Å", "Bi₂O₂Se ends, before relaxing and in one cell of its face, in O, BiSe at 0.6 Å, Bi at 0.9 Å, O at 1.4 Å"], "other_endings": [], "bonding": "shortest distance across 1.86 Å (O–Cu, the film's atom first); contacts within 1.17 times their covalent radii and 0.7 Å of both atoms' shortest: O–Cu 1.5 per nm² at 1.86 Å, Se–Cu 3.0 per nm² at 2.32–2.33 Å, Bi–Br 1.5 per nm² at 2.88 Å", "structure": {"cell_A": [[3.976, 0.0, 0.0], [0.0, 16.871, 0.0], [0.0, 0.0, 60.48]], "symbols": "Cu Br Cu Br Cu Br Cu Br Cu Br Cu Br Cu Br Cu Br Cu Br Cu Br Cu Br Cu Br Cu Br Cu Br Cu Br Cu Br Cu Br Cu Br Cu Br Cu Br Cu Br Cu Br Cu Br Cu Br Cu Br Cu Br Cu Br Cu Br Cu Br Cu Br Cu Br Cu Br Cu Br Cu Br Cu Br Cu Br O Bi Se Bi O O Bi Se Bi O O Bi Se Bi O O Bi Se Bi O O Bi Se Bi O O Bi Se Bi O O Bi Se Bi O O Bi Se Bi O O Bi Se Bi O O Bi Se Bi O O Bi Se Bi O O Bi Se Bi O O Bi Se Bi O O Bi Se Bi O O Bi Se Bi O O Bi Se Bi O", "substrate_atoms": 72, "positions_from_the_learned_potential_A": [[2.01, 3.3, 9.19], [0.02, 3.85, 7.93], [0.02, 16.27, 9.97], [2.0, 1.0, 10.07], [1.99, 2.69, 11.75], [0.01, 4.04, 12.17], [0.0, 0.0, 14.0], [1.99, 1.41, 14.0], [1.99, 2.81, 15.99], [0.0, 4.22, 15.99], [0.0, 0.0, 17.98], [1.99, 1.41, 17.98], [1.99, 2.81, 19.97], [0.0, 4.22, 19.97], [0.0, 0.0, 21.96], [1.99, 1.41, 21.96], [1.99, 2.81, 23.95], [0.0, 4.22, 23.95], [3.97, 0.05, 25.92], [1.98, 1.44, 25.95], [1.91, 2.79, 28.07], [3.89, 4.15, 28.15], [2.95, 16.04, 30.04], [1.35, 1.01, 29.65], [2.01, 8.93, 9.19], [0.02, 9.47, 7.93], [0.02, 5.02, 9.97], [2.0, 6.63, 10.07], [1.99, 8.31, 11.75], [0.01, 9.66, 12.17], [0.0, 5.62, 14.0], [1.99, 7.03, 14.0], [1.99, 8.44, 15.99], [0.0, 9.84, 15.99], [0.0, 5.62, 17.98], [1.99, 7.03, 17.98], [1.99, 8.44, 19.97], [0.0, 9.84, 19.97], [0.0, 5.62, 21.96], [1.99, 7.03, 21.96], [1.99, 8.44, 23.95], [0.0, 9.84, 23.95], [3.93, 5.39, 26.13], [1.95, 6.82, 25.77], [2.42, 8.44, 27.45], [0.4, 9.84, 27.64], [0.45, 7.98, 30.69], [2.49, 7.25, 29.54], [2.01, 14.55, 9.19], [0.02, 15.09, 7.93], [0.02, 10.64, 9.97], [2.0, 12.25, 10.07], [1.99, 13.93, 11.75], [0.01, 15.29, 12.17], [0.0, 11.25, 14.0], [1.99, 12.65, 14.0], [1.99, 14.06, 15.99], [0.0, 15.46, 15.99], [0.0, 11.25, 17.98], [1.99, 12.65, 17.98], [1.99, 14.06, 19.97], [0.0, 15.46, 19.97], [0.0, 11.25, 21.96], [1.99, 12.65, 21.96], [1.99, 14.06, 23.95], [0.0, 15.46, 23.95], [3.96, 11.45, 25.79], [1.98, 12.76, 25.95], [1.76, 14.12, 28.33], [3.82, 15.38, 27.83], [0.73, 10.4, 29.87], [2.65, 12.38, 29.63], [0.84, 5.41, 52.55], [0.84, 3.26, 52.02], [2.95, 0.69, 51.73], [2.53, 6.33, 51.69], [2.86, 4.1, 51.23], [0.91, 2.9, 49.83], [0.9, 0.63, 49.43], [1.09, 6.36, 49.2], [2.87, 3.73, 48.9], [2.93, 1.54, 48.43], [0.95, 0.18, 47.05], [2.95, 6.38, 46.53], [0.95, 3.7, 46.37], [2.95, 1.1, 46.2], [2.94, 15.7, 45.68], [2.94, 5.94, 44.26], [2.95, 3.7, 43.73], [0.95, 1.03, 43.58], [0.96, 6.85, 43.41], [0.96, 4.58, 42.89], [2.94, 3.27, 41.47], [2.95, 1.02, 40.94], [2.94, 6.78, 40.79], [0.96, 4.18, 40.62], [0.96, 1.91, 40.1], [2.94, 0.59, 38.68], [0.96, 6.78, 38.15], [2.94, 4.11, 38.0], [0.96, 1.5, 37.83], [0.96, 16.1, 37.31], [0.97, 6.28, 35.93], [1.05, 4.09, 35.44], [2.92, 1.37, 35.19], [0.95, 15.76, 35.05], [3.0, 4.92, 34.53], [1.05, 3.74, 33.1], [1.14, 1.58, 32.52], [2.95, 15.42, 32.3], [3.06, 4.61, 32.32], [3.08, 2.44, 31.92], [2.83, 13.84, 52.55], [2.82, 11.69, 52.02], [0.96, 9.12, 51.73], [0.55, 14.77, 51.69], [0.87, 12.54, 51.23], [2.9, 11.33, 49.83], [2.89, 9.07, 49.43], [3.08, 14.8, 49.2], [0.88, 12.16, 48.9], [0.94, 9.98, 48.43], [2.94, 8.62, 47.05], [0.96, 14.81, 46.53], [2.94, 12.14, 46.37], [0.96, 9.53, 46.2], [0.96, 7.26, 45.68], [0.95, 14.38, 44.26], [0.96, 12.13, 43.73], [2.94, 9.46, 43.58], [2.95, 15.29, 43.41], [2.94, 13.02, 42.89], [0.95, 11.7, 41.47], [0.96, 9.46, 40.94], [0.95, 15.22, 40.79], [2.95, 12.61, 40.62], [2.94, 10.34, 40.1], [0.95, 9.02, 38.68], [2.95, 15.21, 38.15], [0.95, 12.54, 38.0], [2.95, 9.93, 37.83], [2.94, 7.66, 37.31], [2.94, 14.83, 35.87], [2.97, 12.59, 35.35], [0.79, 9.93, 35.13], [3.06, 7.22, 35.0], [0.94, 13.47, 34.48], [2.92, 12.12, 33.11], [3.04, 9.96, 32.7], [0.96, 7.05, 32.77], [0.97, 13.2, 32.23], [0.92, 10.65, 31.72]], "relaxed_positions_A": [[2.01, 3.3, 9.19], [0.02, 3.85, 7.93], [0.02, 16.27, 9.97], [2.0, 1.0, 10.07], [1.99, 2.69, 11.75], [0.01, 4.04, 12.17], [0.0, 0.0, 14.0], [1.99, 1.41, 14.0], [1.99, 2.81, 15.99], [0.0, 4.22, 15.99], [0.0, 0.0, 17.98], [1.99, 1.41, 17.98], [1.99, 2.81, 19.97], [0.0, 4.22, 19.97], [0.0, 0.0, 21.96], [1.99, 1.41, 21.96], [1.99, 2.81, 23.95], [0.0, 4.22, 23.95], [3.97, 0.04, 25.91], [1.98, 1.43, 25.96], [1.95, 2.82, 28.02], [3.91, 4.18, 28.19], [2.92, 16.1, 30.08], [1.32, 1.08, 29.66], [2.01, 8.93, 9.19], [0.02, 9.47, 7.93], [0.02, 5.02, 9.97], [2.0, 6.63, 10.07], [1.99, 8.31, 11.75], [0.01, 9.66, 12.17], [0.0, 5.62, 14.0], [1.99, 7.03, 14.0], [1.99, 8.44, 15.99], [0.0, 9.84, 15.99], [0.0, 5.62, 17.98], [1.99, 7.03, 17.98], [1.99, 8.44, 19.97], [0.0, 9.84, 19.97], [0.0, 5.62, 21.96], [1.99, 7.03, 21.96], [1.99, 8.44, 23.95], [0.0, 9.84, 23.95], [3.93, 5.38, 26.14], [1.96, 6.81, 25.75], [2.47, 8.44, 27.38], [0.43, 9.84, 27.66], [0.45, 7.97, 30.68], [2.49, 7.26, 29.52], [2.01, 14.55, 9.19], [0.02, 15.09, 7.93], [0.02, 10.64, 9.97], [2.0, 12.25, 10.07], [1.99, 13.93, 11.75], [0.01, 15.29, 12.17], [0.0, 11.25, 14.0], [1.99, 12.65, 14.0], [1.99, 14.06, 15.99], [0.0, 15.46, 15.99], [0.0, 11.25, 17.98], [1.99, 12.65, 17.98], [1.99, 14.06, 19.97], [0.0, 15.46, 19.97], [0.0, 11.25, 21.96], [1.99, 12.65, 21.96], [1.99, 14.06, 23.95], [0.0, 15.46, 23.95], [3.94, 11.44, 25.77], [1.97, 12.76, 25.97], [1.8, 14.09, 28.25], [3.84, 15.41, 27.88], [0.74, 10.39, 29.89], [2.65, 12.39, 29.66], [0.84, 5.4, 52.56], [0.83, 3.25, 52.02], [2.95, 0.68, 51.74], [2.53, 6.32, 51.7], [2.85, 4.09, 51.24], [0.91, 2.89, 49.84], [0.9, 0.62, 49.44], [1.09, 6.35, 49.21], [2.86, 3.72, 48.91], [2.93, 1.53, 48.44], [0.95, 0.17, 47.06], [2.94, 6.37, 46.53], [0.95, 3.69, 46.38], [2.94, 1.09, 46.21], [2.94, 15.69, 45.69], [2.94, 5.93, 44.27], [2.94, 3.69, 43.74], [0.95, 1.02, 43.58], [0.95, 6.84, 43.42], [0.95, 4.57, 42.9], [2.94, 3.25, 41.48], [2.94, 1.01, 40.95], [2.94, 6.77, 40.79], [0.95, 4.17, 40.63], [0.95, 1.9, 40.11], [2.94, 0.58, 38.69], [0.96, 6.77, 38.16], [2.94, 4.1, 38.0], [0.95, 1.49, 37.84], [0.95, 16.09, 37.32], [0.96, 6.26, 35.93], [1.05, 4.1, 35.4], [2.92, 1.36, 35.22], [0.95, 15.77, 35.06], [3.0, 4.91, 34.5], [1.05, 3.74, 33.07], [1.13, 1.57, 32.49], [2.94, 15.42, 32.31], [3.05, 4.61, 32.29], [3.08, 2.43, 31.93], [2.82, 13.83, 52.56], [2.82, 11.68, 52.02], [0.96, 9.11, 51.74], [0.54, 14.75, 51.7], [0.86, 12.53, 51.24], [2.9, 11.32, 49.84], [2.89, 9.06, 49.44], [3.08, 14.78, 49.21], [0.87, 12.15, 48.91], [0.94, 9.97, 48.44], [2.94, 8.61, 47.06], [0.96, 14.8, 46.53], [2.94, 12.13, 46.38], [0.95, 9.52, 46.21], [0.95, 7.25, 45.69], [0.95, 14.37, 44.27], [0.96, 12.12, 43.74], [2.94, 9.45, 43.58], [2.94, 15.28, 43.42], [2.94, 13.01, 42.9], [0.95, 11.69, 41.48], [0.96, 9.45, 40.95], [0.95, 15.21, 40.79], [2.94, 12.6, 40.63], [2.94, 10.33, 40.11], [0.95, 9.01, 38.69], [2.94, 15.2, 38.16], [0.95, 12.53, 38.0], [2.94, 9.92, 37.84], [2.94, 7.65, 37.32], [2.94, 14.83, 35.88], [2.97, 12.61, 35.33], [0.77, 9.91, 35.14], [3.07, 7.22, 35.0], [0.94, 13.48, 34.48], [2.91, 12.13, 33.11], [3.02, 9.98, 32.67], [0.96, 7.05, 32.75], [0.98, 13.2, 32.22], [0.9, 10.67, 31.73]], "largest_force_eV_per_A": 0.023}, "notes_on_the_results": {"warnings": ["In r²SCAN's narrower gaps the two crystals' bands overlap, so charge that passes between them may make the offsets too small.", "The joined cell has rearranged, moving an atom of Cu in CuBr by 2.5 Å, and another search could end elsewhere.", "Alone, the slab of CuBr has rearranged, moving an atom of Cu by 1.2 Å. Its bare levels are that slab's, and the work is measured against it.", "The comparison with measurements had no search of the whole zone, and took every spin–orbit shift from r²SCAN, so it doesn't test how the edges of Bi₂O₂Se are found here."]}, "run_times": ["structure search with the learned potential PET-MAD and D3 (152 atoms): 301 s on 16 vCPUs (AMD EPYC).", "r²SCAN+rVV10 potentials and edges of a bulk crystal in our DFT code, 2 runs (2 to 5 atoms): 5 to 6 s each on 16 vCPUs (AMD EPYC).", "HSE06 band edges of a bulk crystal in our DFT code, 2 runs (2 to 5 atoms): 6 s each on 16 vCPUs (AMD EPYC).", "r²SCAN+rVV10 relaxation of a slab in our DFT code, 3 runs (72 to 152 atoms): 47 to 806 s each on 16 vCPUs (AMD EPYC).", "r²SCAN+rVV10 single point of a slab in our DFT code, 3 runs (72 to 152 atoms): 92 to 379 s each on 16 vCPUs (AMD EPYC, Intel Xeon).", "HSE06 band edges of CuBr, at listed points and over the zone, in our DFT code (2 atoms): 9 s on 16 vCPUs (AMD EPYC).", "HSE06 band edges of Bi₂O₂Se, at listed points and over the zone, in our DFT code (5 atoms): 14 s on 16 vCPUs (AMD EPYC).", "HSE06 band edges of Bi₂O₂Se over the zone, without and with spin–orbit coupling, each started from r²SCAN, in our DFT code (5 atoms): 34 s on 16 vCPUs (Intel Xeon)."]}